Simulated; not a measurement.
{"material": "Cmcm V₂B₃(010) on P4₂/mnm MgF₂(100)", "family": "metals on semiconductors and insulators", "design": {"substrate": "MgF2", "film": "V2B3", "fit": 1}, "method": "One abrupt interface between two stoichiometric slabs in vacuum, at 0 K, with the film strained to the substrate. Indices are on the axes of each space group's standard setting. Each crystal was relaxed beforehand in r²SCAN+rVV10 in VASP. The learned potential PET-MAD ranked its faces and endings, and with D3 chose the arrangement, and but for magnetic metals and some other magnets set the film's thinning and inner displacements and each slab's far face, which DFT holds as they are. r²SCAN+rVV10 in our DFT code (PAW, 480 eV, dipole correction) relaxed up to 6 Å on each side of the interface, and the same atoms of each slab alone, for up to three pairs of endings. The values are those of the pair with the highest work of separation less the cost of its two cuts, which is the potential's less what the bare slabs gain in DFT. Band edges are those of the unstrained bulk crystals in HSE06, plus any spin–orbit shift from r²SCAN in VASP, lined up by the atoms' potentials in each slab's middle, and followed to the interface along any field there.", "check_against_measurements": {"summary": "The barriers were compared with published measurements on 249 pairs, whatever face was measured and with a pair's two barriers related by its measured gap, and were 0.45 eV off for electrons and 0.53 for holes (root mean square), with the largest misses on wide gaps. Their differences between two substrates under one metal beat predicting none, though for electrons only narrowly without the gaps of over 5 eV, but those between two metals on one substrate didn't: they were 0.44 eV off against 0.38, though 70% of those measured at 0.2 eV or more had the right sign. The works were compared with those of 62 pairs, mostly from liquid drops on ceramics or glass and then raised by 28% (the median by which the solid metals' calculated surface energies exceed their liquids' measured surface tensions), and were 0.76 J/m² too high on average, most of all on nitrides, SiC and diamond, and their differences were worse than predicting none (1.04 against 0.54 J/m²). The dipole is unchecked. Where two metals' barriers were calculated to differ by 0.65 eV or more, the measured difference was typically a third of that, so a ranking of metals is the calculation's, and may not hold in real contacts. The 25 electron barriers that were calculated at 0.6 eV or less, with 1.5 eV or more for holes, were 0.5 eV too low on average. About a fifth of the library was added after this comparison: most of its magnets, ordered alloys and semimetals, every crystal of over 24 atoms, and those with Pr, Nd or a noble gas. Eleven electron barriers with those metals, seven of them Cr's, were then 0.77 eV off, or 0.43 without Cr on BN, which was 2.2 eV too low. Three more were stopped unfinished.", "properties": {"electron barrier": {"bar": "missed, with an error in a change of substrate of 0.63 eV, against a bar of 0.40 and 1.31 for predicting no change", "least_change_taken_as_resolved": "0.65 eV"}, "hole barrier": {"bar": "missed, with an error in a change of substrate of 0.80 eV, against a bar of 0.40 and 1.71 for predicting no change", "least_change_taken_as_resolved": "0.8 eV"}}, "failed": {"a barrier's change between two metals on one substrate": "an error of 0.44 eV, against a bar of 0.40 and 0.38 for predicting no change", "work of separation": "an error in a change of 1.04 J/m², against a bar of 0.45 and 0.54 for predicting no change"}}, "known_limit": "Against measurements of liquid metals on crystals with a gap, this method's works of separation did worse than predicting no change. They are those of ideal, clean faces, and can be many times the measured ones, above all on diamond, SiC and nitrides.", "warnings": ["Nothing tests how far the two crystals would react in time, or whether this interface could be grown. Other faces, endings or oxygen contents can give very different values."], "substrate": {"formula": "MgF2", "space_group": "P4_2/mnm", "lattice_lengths_A": [4.586, 4.586, 3.027], "face": "(100)", "cells_in_the_ending": 1, "outer_planes_before_relaxing": "F, Mg at 0.9 Å, F at 1.8 Å, F at 2.3 Å", "on_the_relaxed_bare_face": "each element's outermost atom lies at a depth of 0.0 Å for F and 1.0 Å for Mg", "hse06_gap_eV": 9.63, "r2scan_rvv10_gap_without_spin_orbit_coupling_eV": 8.14, "spin_orbit_coupling_included": false, "bare_ionisation_energy_eV": 11.62, "bare_electron_affinity_eV": 1.99}, "film": {"formula": "V2B3", "space_group": "Cmcm", "lattice_lengths_A": [3.02, 18.328, 2.968], "face": "(010)", "cells_in_the_ending": 1, "outer_planes_before_relaxing": "V, B at 0.7 Å, B at 1.6 Å, V at 2.5 Å", "on_the_relaxed_bare_face": "each element's outermost atom lies at a depth of 0.0 Å for V and 0.6 Å for B", "note": "The lattice lengths are the unstrained crystal's, and the bare levels the strained film's.", "bare_work_function_eV": 4.05}, "fit": "3 cells of V₂B₃(010) on 2 of MgF₂(100), with [001] along [001], in 27.8 Å² and 108 atoms; the film is strained by +2.0% and +1.2% in the plane and −0.4% along its normal", "values": {"electron_barrier_eV": 2.11, "hole_barrier_eV": 7.52, "work_of_separation_J_per_m2": 1.14, "shortest_distance_across_A": 2.04, "interface_dipole_eV": -0.05}, "standard_errors": {}, "definitions": {"electron_barrier_eV": "The substrate's conduction edge less the Fermi level.", "hole_barrier_eV": "The Fermi level less the substrate's valence edge.", "work_of_separation_J_per_m2": "The energy to part the interface into two relaxed slabs, with the film still strained.", "shortest_distance_across_A": "The shortest distance between an atom of the substrate and one of the film.", "interface_dipole_eV": "How far joining raises the film's levels against the substrate's, from where a common vacuum level puts them."}, "search": ["the learned potential PET-MAD, with D3's dispersion, relaxed 32 placings, and has a work of separation of 1.32 J/m² for this one", "MgF₂ ends, before relaxing and in one cell of its face, in F, Mg at 0.9 Å, F at 1.8 Å, F at 2.3 Å", "V₂B₃ ends, before relaxing and in one cell of its face, in V, B at 0.7 Å, B at 1.6 Å, V at 2.5 Å"], "other_endings": [], "bonding": "shortest distance across 2.04 Å (V–F, the film's atom first); contacts within 1.17 times their covalent radii and 0.7 Å of both atoms' shortest: V–F 7.2 per nm² at 2.04–2.05 Å, V–Mg 7.2 per nm² at 3.37 Å", "structure": {"cell_A": [[3.027, 0.0, 0.0], [0.0, 9.173, 0.0], [0.0, 0.0, 50.4]], "symbols": "F Mg F F Mg F F Mg F F Mg F F Mg F F Mg F F Mg F F Mg F F Mg F F Mg F F Mg F F Mg F F Mg F F Mg F F Mg F F Mg F V B B V B B V B B V V B B V B B V B B V V B B V B B V B B V V B B V B B V B B V V B B V B B V B B V V B B V B B V B B V", "substrate_atoms": 48, "positions_from_the_learned_potential_A": [[3.03, 1.64, 7.09], [1.51, 2.24, 8.07], [3.03, 3.31, 8.92], [1.51, 0.95, 9.53], [3.03, 0.0, 10.41], [1.51, 3.66, 11.3], [0.0, 1.37, 11.82], [1.51, 2.29, 12.72], [0.0, 3.2, 13.63], [1.51, 0.9, 14.11], [0.0, 0.0, 15.02], [1.51, 3.68, 15.92], [0.0, 1.39, 16.4], [1.51, 2.29, 17.31], [0.0, 3.2, 18.21], [1.51, 0.9, 18.7], [0.0, 0.0, 19.6], [1.51, 3.65, 20.57], [0.0, 1.29, 21.13], [1.51, 2.22, 21.96], [0.0, 3.18, 22.85], [1.52, 0.93, 23.66], [0.0, 8.99, 24.4], [1.52, 3.92, 25.02], [3.03, 6.22, 7.09], [1.51, 6.82, 8.07], [3.03, 7.89, 8.92], [1.51, 5.54, 9.53], [3.03, 4.59, 10.41], [1.51, 8.25, 11.3], [0.0, 5.96, 11.82], [1.51, 6.88, 12.72], [0.0, 7.78, 13.63], [1.51, 5.49, 14.11], [0.0, 4.59, 15.02], [1.51, 8.27, 15.92], [0.0, 5.97, 16.4], [1.51, 6.88, 17.31], [0.0, 7.78, 18.21], [1.51, 5.49, 18.7], [0.0, 4.59, 19.6], [1.51, 8.27, 20.47], [0.0, 5.96, 21.04], [1.51, 6.95, 21.85], [0.0, 7.9, 22.74], [1.52, 5.63, 23.3], [0.0, 4.67, 24.06], [1.52, 7.76, 24.89], [0.01, 2.94, 43.31], [1.52, 4.46, 42.81], [0.01, 1.41, 41.85], [1.52, 2.94, 40.95], [0.0, 1.41, 40.12], [1.52, 4.47, 39.27], [0.0, 2.94, 38.41], [1.52, 1.41, 37.55], [0.0, 1.41, 36.61], [1.52, 2.94, 35.96], [0.0, 1.41, 34.31], [1.52, 2.94, 33.66], [0.0, 2.94, 32.72], [1.52, 1.41, 31.86], [0.0, 2.94, 31.01], [1.52, 2.93, 30.18], [0.0, 4.47, 29.32], [1.52, 2.93, 28.47], [0.01, 2.93, 27.55], [1.52, 4.43, 26.97], [0.01, 9.05, 43.31], [1.52, 1.4, 42.81], [0.01, 7.52, 41.85], [1.52, 9.05, 40.95], [0.0, 7.52, 40.12], [1.52, 1.41, 39.27], [0.0, 9.05, 38.41], [1.52, 7.52, 37.55], [0.0, 7.52, 36.61], [1.52, 9.05, 35.96], [0.0, 7.52, 34.31], [1.52, 9.05, 33.66], [0.0, 9.05, 32.72], [1.52, 7.52, 31.86], [0.0, 9.05, 31.0], [1.52, 9.05, 30.15], [0.0, 1.4, 29.33], [1.52, 9.05, 28.41], [0.01, 9.06, 27.45], [1.52, 1.44, 26.97], [0.01, 5.99, 43.31], [1.52, 7.52, 42.81], [0.01, 4.47, 41.85], [1.52, 6.0, 40.95], [0.0, 4.47, 40.12], [1.52, 7.52, 39.27], [0.0, 6.0, 38.41], [1.52, 4.47, 37.55], [0.0, 4.47, 36.61], [1.52, 6.0, 35.96], [0.0, 4.47, 34.31], [1.52, 6.0, 33.66], [0.0, 6.0, 32.72], [1.52, 4.47, 31.86], [0.0, 6.0, 31.0], [1.52, 6.0, 30.16], [0.0, 7.53, 29.3], [1.52, 6.0, 28.42], [0.01, 5.99, 27.44], [1.52, 7.53, 26.9]], "relaxed_positions_A": [[3.03, 1.64, 7.09], [1.51, 2.24, 8.07], [3.03, 3.31, 8.92], [1.51, 0.95, 9.53], [3.03, 0.0, 10.41], [1.51, 3.66, 11.3], [0.0, 1.37, 11.82], [1.51, 2.29, 12.72], [0.0, 3.2, 13.63], [1.51, 0.9, 14.11], [0.0, 0.0, 15.02], [1.51, 3.68, 15.92], [0.0, 1.39, 16.4], [1.51, 2.29, 17.31], [0.0, 3.2, 18.21], [1.51, 0.9, 18.7], [0.0, 0.0, 19.6], [1.51, 3.65, 20.53], [0.0, 1.34, 21.05], [1.51, 2.25, 21.95], [0.0, 3.23, 22.8], [1.51, 0.92, 23.46], [0.0, 9.09, 24.36], [1.51, 3.92, 25.05], [3.03, 6.22, 7.09], [1.51, 6.82, 8.07], [3.03, 7.89, 8.92], [1.51, 5.54, 9.53], [3.03, 4.59, 10.41], [1.51, 8.25, 11.3], [0.0, 5.96, 11.82], [1.51, 6.88, 12.72], [0.0, 7.78, 13.63], [1.51, 5.49, 14.11], [0.0, 4.59, 15.02], [1.51, 8.27, 15.92], [0.0, 5.97, 16.4], [1.51, 6.88, 17.31], [0.0, 7.78, 18.21], [1.51, 5.49, 18.7], [0.0, 4.59, 19.6], [1.51, 8.27, 20.46], [0.0, 5.98, 21.01], [1.51, 6.96, 21.88], [0.0, 7.89, 22.75], [1.51, 5.62, 23.29], [0.0, 4.66, 24.09], [1.52, 7.89, 24.96], [0.0, 2.85, 43.4], [1.52, 4.37, 42.9], [0.0, 1.32, 41.94], [1.52, 2.85, 41.04], [0.0, 1.32, 40.21], [1.52, 4.38, 39.36], [0.0, 2.85, 38.5], [1.52, 1.32, 37.64], [0.0, 1.32, 36.7], [1.52, 2.85, 36.05], [0.0, 1.32, 34.4], [1.52, 2.85, 33.75], [0.0, 2.85, 32.82], [1.52, 1.32, 31.95], [0.0, 2.85, 31.1], [1.52, 2.84, 30.26], [0.0, 4.39, 29.41], [1.52, 2.86, 28.52], [0.0, 2.84, 27.61], [1.52, 4.35, 27.04], [0.0, 8.96, 43.4], [1.52, 1.32, 42.9], [0.0, 7.44, 41.94], [1.52, 8.97, 41.04], [0.0, 7.44, 40.21], [1.52, 1.32, 39.36], [0.0, 8.96, 38.5], [1.52, 7.44, 37.64], [0.0, 7.44, 36.7], [1.52, 8.96, 36.05], [0.0, 7.44, 34.4], [1.52, 8.97, 33.75], [0.0, 8.96, 32.82], [1.52, 7.44, 31.95], [0.0, 8.96, 31.09], [1.52, 8.96, 30.24], [0.0, 1.31, 29.4], [1.52, 8.94, 28.48], [0.0, 8.97, 27.56], [1.52, 1.34, 27.01], [0.0, 5.91, 43.4], [1.52, 7.43, 42.9], [0.0, 4.38, 41.94], [1.52, 5.91, 41.04], [0.0, 4.38, 40.21], [1.52, 7.44, 39.36], [0.0, 5.91, 38.5], [1.52, 4.38, 37.64], [0.0, 4.38, 36.7], [1.52, 5.91, 36.05], [0.0, 4.38, 34.4], [1.52, 5.91, 33.75], [0.0, 5.91, 32.82], [1.52, 4.38, 31.95], [0.0, 5.91, 31.09], [1.52, 5.91, 30.24], [0.0, 7.43, 29.39], [1.52, 5.91, 28.49], [0.0, 5.91, 27.57], [1.52, 7.43, 26.96]], "largest_force_eV_per_A": 0.072}, "run_times": ["structure search with the learned potential PET-MAD and D3 (108 atoms): 148 s on 16 vCPUs (AMD EPYC).", "r²SCAN+rVV10 potentials and edges of a bulk crystal in our DFT code (6 atoms): 3 s on 16 vCPUs (AMD EPYC).", "HSE06 band edges of a bulk crystal in our DFT code (6 atoms): 5 s on 16 vCPUs (Intel Xeon).", "r²SCAN+rVV10 relaxation of a slab in our DFT code, 3 runs (48 to 108 atoms): 30 to 218 s each on 16 vCPUs (AMD EPYC).", "r²SCAN+rVV10 single point of a slab in our DFT code, 3 runs (48 to 108 atoms): 33 to 190 s each on 16 vCPUs (AMD EPYC)."]}